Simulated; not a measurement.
{"formula": "La2Y3In4", "space_group": "P2_1/c", "property": "plasma frequency and Fermi velocity", "method": {"name": "r²SCAN", "program": "The DFT code and BoltzTraP2 26.3.1", "known_error": "In our tests on 28 metals, its plasma frequencies missed the measured ones by 13% in the median and were mostly too high, most of all in the magnets Fe and FeSn, at 1.7 and 2.6 times the measured."}, "notes": ["BoltzTraP2 interpolated the bands from 312 irreducible k-points. The sums over the Fermi surface are at 300 K, without spin–orbit coupling. The plasma frequency is Drude's, unscreened. All electrons are taken to have one mean free path λ, which isn't calculated. Correlations that make electrons heavier are left out."], "values": {"plasma_frequency_eV": 1.23, "rms_fermi_velocity_1e5_m_per_s": 1.72, "resistivity_times_mean_free_path_1e-16_ohm_m2": 59.9, "lowest_plasma_frequency_eV": 1.01, "highest_plasma_frequency_eV": 1.45, "resistivity_times_mean_free_path_along_best_axis_1e-16_ohm_m2": 47.5, "resistivity_times_mean_free_path_along_worst_axis_1e-16_ohm_m2": 82.8}, "structure": {"cell": {"a": 8.466, "b": 8.451, "c": 8.132, "beta": 108.04}, "sites": [["La", "4e", 0.3065, 0.1791, 0.4287], ["Y", "2a", 0, 0, 0], ["Y", "4e", 0.253, 0.673, 0.2519], ["In", "4e", 0.0053, 0.1238, 0.6283], ["In", "4e", 0.4205, 0.5337, 0.6394]], "relaxed_in": "r²SCAN", "starting_structure": "a guess, made by putting other elements into another crystal's structure, and relaxing or resizing it with learned potentials"}, "ground_state": {"method": "r²SCAN", "program": "dft", "energy_above_hull_meV_per_atom": 0, "magnetic_order": "none"}, "notes_on_the_results": {"notes": ["The plasma frequency is 1.45 eV along b, 1.21 at 11° from the normal to the ab plane and 1.01 at 11° from a, with a root mean square of 1.23. On their own k-mesh, these sums have 0.60 states per eV and atom at the Fermi level.", "The resistivity times λ is 47.5 × 10⁻¹⁶ Ω m² along b, 59.0 at 15° from the normal to the ab plane and 82.8 at 15° from a, with a harmonic mean of 59.9."]}, "run_times": {"this_property": ["r²SCAN single point with band energies, 5 runs (18 atoms, 90 k-points): from 25 s (bands at 48 k-points) to 70 s (bands at 320 k-points) on 16 vCPUs (AMD EPYC), summing to 4.4 min.", "BoltzTraP2, band interpolation and Boltzmann transport, 3 runs (18 atoms, 12 bands): from 2 s (48 irreducible k-points) to 3 s (312 irreducible k-points) on 4 vCPUs (Intel Xeon), summing to 8 s.", "Together these used 70 vCPU-minutes."]}}